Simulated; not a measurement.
{"formula": "CrPTe", "space_group": "P2_13", "property": "effective masses", "method": {"name": "r²SCAN without spin–orbit coupling or phonons, as the bare bands' conductivity masses, averaged over each edge's carriers at 300 K", "program": "The DFT code and BoltzTraP2 26.3.1", "known_error": "We have no test on magnets, whose masses depend strongly on the functional."}, "notes": ["The distance to the next band is the least at one k-point, among the states within 0.1 eV of the edge.", "A density-of-states mass is that of one band with both spins which would hold as many carriers.", "Spin–orbit coupling on its heavy atoms can change the masses markedly.", "The moments are held in their order, which a real crystal may have lost at 300 K. Another order, even of nearly the same energy, can halve or double a heavy mass.", "Coordinates of k are in the reciprocal axes of the conventional cell.", "The remaining notes are on the crystal's structure and ground state.", "r²SCAN can choose the wrong magnetic order, or give one to a crystal that really has none."], "caution": "The crystal's structure or ground state is in some doubt; see the notes after the results.", "structure": {"cell": {"a": 6.247}, "sites": [["Cr", "4a", 0.024, 0.024, 0.024], ["P", "4a", 0.6148, 0.6148, 0.6148], ["Te", "4a", 0.3833, 0.3833, 0.3833]], "relaxed_in": "r²SCAN", "starting_structure": "a guess, made by putting other elements into a known structure and scaling its cell"}, "values": {"electron_mass_mₑ": 2.1, "electron_density_of_states_mass_mₑ": 3.5, "effective_density_of_conduction_states_at_300_K_per_cm3": 1.7e+20, "conduction_bottom_at": "near k = (0.06, 0, 0)", "distance_to_the_next_conduction_band_of_its_spin_eV": 0.0, "distance_to_the_conduction_bottom_of_the_other_spin_eV": 0.3, "hole_mass_mₑ": 0.36, "hole_density_of_states_mass_mₑ": 1.2, "effective_density_of_valence_states_at_300_K_per_cm3": 3.4e+19, "valence_top_at": "near k = (0.36, 0, 0.35)", "distance_to_the_next_valence_band_of_its_spin_eV": 0.26, "distance_to_the_valence_top_of_the_other_spin_eV": 0.26}, "ground_state": {"method": "r²SCAN", "program": "dft", "energy_above_hull_meV_per_atom": 61, "magnetic_order": "ferromagnetic"}, "notes_on_the_results": {"notes": ["The remaining notes are on the crystal's structure and ground state.", "Without a U, the gap in r²SCAN of a compound with moments on an open d shell can be several times too narrow."]}, "run_times": {"this_property": ["r²SCAN single point with band energies, 6 runs (12 atoms, 250 k-points, spin-polarised): from 18 s (bands at 22 k-points) to 59 s (bands at 320 k-points) on 16 vCPUs (AMD EPYC), summing to 4.2 min.", "r²SCAN single point with band energies (12 atoms, 250 k-points, bands at 2 k-points, spin-polarised): 26 s on 4 vCPUs (AMD EPYC).", "BoltzTraP2, band interpolation and Boltzmann transport (12 atoms, 13 bands, 617 irreducible k-points): 22 s on 4 vCPUs (AMD EPYC).", "Together these used 70 vCPU-minutes."]}}